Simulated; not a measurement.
{"formula": "LuBiO4", "space_group": "P2_1/c", "property": "orbital make-up of the electronic states", "method": {"name": "r²SCAN, with Löwdin's projections of the states", "program": "our DFT code", "known_error": "In our tests on 61 crystals, our DFT code and VASP agreed within 0.05 eV on a centre and 1 point on a share nine times in ten, but another choice of orbitals often changes a share by 10 to 60% of itself, and typically moves a centre by 0.1 eV, or by 0.3 for an early metal's d and 0.7 for a metal's p."}, "notes": ["Our DFT code projects the states on free atoms' orbitals, made orthogonal by Löwdin's method, and our own script averages over energy, so counts and shares are approximate.", "A shell's centre is the mean energy of the middle 80% of its filled states, over all its element's atoms, and its marks are the means around their 10% and 90% points. Its count includes its share of the bonds, so a formally empty shell has one too.", "What a shell has below the lowest energy that is counted, as in the 2s bands of N, O and F, is left out, so its count can be short.", "Energies are from the valence-band top, and states are counted down to −12 eV, or −17 for Bi 6s. A shell may have gaps between its marks, so its centre is a mean and needn't be a level. Weight in a distant band can pull a mark far out, and the centre too.", "The shares of the highest filled and the lowest empty state are means over any states that are degenerate with them. Those within 0.3 eV can differ, since a flatter band nearby can outweigh that state.", "The rest of the states lies in shells that aren't named, such as most elements' outer s, or in no orbital, as between the atoms. Most metals' empty p shells aren't projected on, so their neighbours' counts and shares take in part of that weight.", "The d shell of Lu is wide enough to take in part of the neighbours' states, so its weight in the filled states can be too high.", "r²SCAN puts Lu's filled 4f levels too high, so their centre is too shallow, and their share of the highest filled states can be too high.", "These states are calculated without spin–orbit coupling, which would split Bi 6p and Lu 4f.", "The remaining notes are on the crystal's structure and ground state.", "The gap in r²SCAN is typically 20 to 30% too narrow, by our tests."], "values": {"filled_shells": {"Lu 5d": {"electrons_per_atom": 1.1, "centre_eV": -2.4, "lower_mark_eV": -4.4, "upper_mark_eV": -0.8}, "Lu 4f": {"electrons_per_atom": 14.0, "centre_eV": -1.55, "lower_mark_eV": -1.9, "upper_mark_eV": -1.0}, "Bi 6s": {"electrons_per_atom": 1.0, "centre_eV": -8.7, "lower_mark_eV": -9.8, "upper_mark_eV": -6.1}, "Bi 6p": {"electrons_per_atom": 1.1, "centre_eV": -4.02, "lower_mark_eV": -5.2, "upper_mark_eV": -2.2}, "O 2p": {"electrons_per_atom": 4.9, "centre_eV": -1.98, "lower_mark_eV": -4.7, "upper_mark_eV": -0.4}}, "shares_within_0.3_eV_of_the_valence_band_top_percent": {"O 2p": 84, "Lu 4f": 12, "Lu 5d": 2, "the rest": 2}, "shares_within_0.3_eV_of_the_conduction_band_bottom_percent": {"O 2p": 54, "Bi 6s": 23, "Bi 6p": 1, "Lu 4f": 1, "Lu 5d": 1, "the rest": 20}, "shares_of_the_highest_filled_state_percent": {"O 2p": 88, "Lu 4f": 9, "Lu 5d": 1, "the rest": 1}, "shares_of_the_lowest_empty_state_percent": {"O 2p": 50, "Bi 6s": 23, "Bi 6p": 1, "Lu 4f": 1, "the rest": 25}}, "structure": {"cell": {"a": 7.676, "b": 5.371, "c": 7.655, "beta": 96.28}, "sites": [["Lu", "4e", 0.1364, 0.2327, 0.3794], ["Bi", "4e", 0.338, 0.7309, 0.1768], ["O", "4e", 0.1036, 0.5154, 0.1702], ["O", "4e", 0.1672, 0.0179, 0.108], ["O", "4e", 0.3272, 0.5855, 0.9235], ["O", "4e", 0.4165, 0.0971, 0.8222]], "relaxed_in": "r²SCAN", "starting_structure": "a guess, made by putting other elements into another crystal's structure, and relaxing or resizing it with learned potentials"}, "ground_state": {"method": "r²SCAN", "program": "our DFT code", "energy_above_hull_meV_per_atom": 0, "magnetic_order": "none"}, "run_times": {"this_property": ["Our DFT code, r²SCAN single point with density of states (24 atoms, 80 k-points, 704-point k-mesh for the density of states): 69 s on 16 vCPUs (AMD EPYC)."]}}